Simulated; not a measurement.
{"title": "Ordered monolayers of R–PO(OH)₂ (R = 12,12,12-trifluorododecyl) on bare Rh(111)", "method": "Plane-wave PAW DFT in VASP 6.6.1, at 0 K with no vibrations. rev-vdW-DF2 relaxed the structures, and r²SCAN+rVV10, optB88-vdW and BEEF-vdW are single points on those. The three vdW-DFs use VASP's recommended PAW datasets at 500 eV, and r²SCAN+rVV10 harder ones at 600 eV. The single points have real-space projectors, a dipole correction and on a metal a finer mesh of k-points than the relaxations. Smearing is Gaussian, of 0.15 eV on a metal and otherwise 0.03, and energies are extrapolated to none. At each density, rigid molecules with extended chains were packed from random starts, the learned potential PET-MAD-S with D3 relaxed and varied the best of those, and DFT relaxed the lowest few. The free molecule is the lowest of up to four conformers, with its chain extended. A second search on the potential began from the lowest arrangements of the heads and their protons that it had found with ethyl tails.", "known_errors": "This kind of calculation missed our marks against measured monolayers, each of which was compared at its measured density, or else at the one with the lowest energy per molecule. For 33 layers the change of work function was off by 0.5 to 0.6 eV (69 to 87%, by the functional), mostly too negative, which is about as poor as guessing one value. Only 8 of those were measured from a clean face, and there rev-vdW-DF2 was off by 0.4 eV (56%). The tilts of 22 were off by 23° (109%), mostly too large. The thicknesses of 13 were off by 18%, and the densities of 18 by 19%, both mostly too small. The energies are unchecked. A second, harder search of 55 random layers found a packing over 0.1 eV lower for 3 of them, by up to 0.3 eV (16%). It moved their changes of work function, which depend strongly on the packing, by about 0.14 eV (12%) on average, and by up to 1.6 eV. Finer k-points moved 16 layers' energies by at most 0.02 eV (0.3% on average). The layer is a perfect crystal with at most three molecules in its cell, on a flat face. So small a cell can space the heads unevenly, which overstates a layer's crowding. A real layer has disordered chains, domains and pinholes, and may rebuild the face, as thiolates do on Cu, Ag and Au by binding adatoms. The search started from the stated form of the head, with acidic protons free to move, so another form may be lower. No barrier to forming the layer, or to its falling apart, was calculated. The energies leave out the entropy that a gas loses on binding, and any solvent, so they don't by themselves say which density forms. ", "face": {"name": "bare Rh(111)", "made": "The slab was cut from the bulk crystal, with 4 atomic layers. The lowest 2 are held at the bulk's places. It keeps the lattice constants of r²SCAN+rVV10, and was relaxed again in each layer's own cell.", "caveat": "In r²SCAN+rVV10 this slab is slightly lower with weak magnetic moments, which are probably an artefact of the functional."}, "molecule": {"formula": "C₁₂H₂₄F₃O₃P", "smiles": "OP(=O)(O)CCCCCCCCCCCC(F)(F)F", "R": "12,12,12-trifluorododecyl"}, "equation": "R–PO(OH)₂ → RPO₃H* + ½ H₂", "notation": "* marks what is on the face, and a negative energy is downhill from the clean face and the gas. A tilt is from the face's normal, and the thickness runs from the clean face's highest atom to each molecule's highest, both other than H, and is averaged over the cell's molecules. The change of work function is that of the vacuum level over the face, against that under the slab.", "layers": [{"molecules_per_nm²": 4.6, "area_per_molecule_Å²": 21.7, "molecules_in_the_cell": 2, "k_points": "5×9", "energy_of_the_equation_per_molecule_eV": {"rev-vdW-DF2": -2.38, "r²SCAN+rVV10": -2.71, "optB88-vdW": -2.94, "BEEF-vdW": -1.75}, "energy_per_area_in_rev-vdW-DF2_eV_per_nm²": -11.0, "change_of_work_function_eV": {"rev-vdW-DF2": -0.19, "r²SCAN+rVV10": -0.08, "optB88-vdW": -0.14, "BEEF-vdW": 0.06}, "work_function_of_the_clean_slab_eV": {"rev-vdW-DF2": 5.46, "r²SCAN+rVV10": 5.25, "optB88-vdW": 5.47, "BEEF-vdW": 5.36}, "tilt_of_each_tail_degrees": [31, 34], "thickness_Å": 17.3, "gauche_bonds_within_the_cell's_tails": 0, "each_molecule's_bonds_to_the_face_Å": ["O–Rh 2.10, O–Rh 2.15", "O–Rh 2.12, O–Rh 2.16"], "packings_relaxed_with_the_potential": 240, "DFT's_other_packings_above_it_eV_per_molecule": [0.02, 0.08, 0.12]}, {"molecules_per_nm²": 4.02, "area_per_molecule_Å²": 24.9, "molecules_in_the_cell": 1, "k_points": "8×9", "energy_of_the_equation_per_molecule_eV": {"rev-vdW-DF2": -2.44, "r²SCAN+rVV10": -2.78, "optB88-vdW": -3.01, "BEEF-vdW": -1.78}, "energy_per_area_in_rev-vdW-DF2_eV_per_nm²": -9.8, "change_of_work_function_eV": {"rev-vdW-DF2": -0.7, "r²SCAN+rVV10": -0.61, "optB88-vdW": -0.66, "BEEF-vdW": -0.49}, "work_function_of_the_clean_slab_eV": {"rev-vdW-DF2": 5.46, "r²SCAN+rVV10": 5.25, "optB88-vdW": 5.47, "BEEF-vdW": 5.37}, "tilt_of_each_tail_degrees": [45], "thickness_Å": 15.2, "gauche_bonds_within_the_cell's_tails": 0, "each_molecule's_bonds_to_the_face_Å": ["O–Rh 2.12, O–Rh 2.14"], "packings_relaxed_with_the_potential": 240, "DFT's_other_packings_above_it_eV_per_molecule": [0.01, 0.06, 0.16]}, {"molecules_per_nm²": 3.22, "area_per_molecule_Å²": 31.1, "molecules_in_the_cell": 1, "k_points": "6×9", "energy_of_the_equation_per_molecule_eV": {"rev-vdW-DF2": -2.42, "r²SCAN+rVV10": -2.72, "optB88-vdW": -2.95, "BEEF-vdW": -1.91}, "energy_per_area_in_rev-vdW-DF2_eV_per_nm²": -7.8, "change_of_work_function_eV": {"rev-vdW-DF2": -0.83, "r²SCAN+rVV10": -0.76, "optB88-vdW": -0.8, "BEEF-vdW": -0.64}, "work_function_of_the_clean_slab_eV": {"rev-vdW-DF2": 5.46, "r²SCAN+rVV10": 5.26, "optB88-vdW": 5.47, "BEEF-vdW": 5.37}, "tilt_of_each_tail_degrees": [53], "thickness_Å": 13.8, "gauche_bonds_within_the_cell's_tails": 0, "each_molecule's_bonds_to_the_face_Å": ["O–Rh 2.11, O–Rh 2.14"], "packings_relaxed_with_the_potential": 239, "DFT's_other_packings_above_it_eV_per_molecule": [0.0, 0.19]}], "between_the_densities": {"molecules_per_nm²_with_the_lowest_energy_per_molecule": {"rev-vdW-DF2": 4.02, "r²SCAN+rVV10": 4.02, "optB88-vdW": 4.02, "BEEF-vdW": 3.22}, "one_density_is_within_0.05_eV_of_the_lowest_in_every_method": false, "energy_of_each_added_molecule_eV": {"from 3.22 to 4.02 per nm²": {"rev-vdW-DF2": -2.5, "r²SCAN+rVV10": -3.0, "optB88-vdW": -3.2, "BEEF-vdW": -1.2}, "from 4.02 to 4.60 per nm²": {"rev-vdW-DF2": -2.0, "r²SCAN+rVV10": -2.3, "optB88-vdW": -2.5, "BEEF-vdW": -1.6}}, "note": "An added molecule's energy is a small difference between two layers, which magnifies their errors several times."}, "structure_of_one_layer": {"molecules_per_nm²": 4.02, "cell_Å": [[-2.679, -4.639, 0.0], [4.018, -2.32, 0.0], [0.0, 0.0, 42.0]], "atoms_Å": ["Rh 1.34 -5.41 1.00 held", "Rh -1.34 -3.87 3.19 held", "Rh 0.00 -4.65 5.35", "Rh 1.35 -5.41 7.49", "Rh 2.68 -3.09 1.00 held", "Rh 0.00 -1.55 3.19 held", "Rh 1.35 -2.32 5.37", "Rh 2.69 -3.11 7.55", "Rh 0.00 -3.09 1.00 held", "Rh 1.34 -3.87 3.19 held", "Rh -1.34 -2.32 5.35", "Rh -0.00 -3.10 7.51", "Rh 1.34 -0.77 1.00 held", "Rh 2.68 -1.55 3.19 held", "Rh 0.00 -0.02 5.38", "Rh 1.36 -0.75 7.56", "O 1.64 -0.74 9.67", "P 1.62 -2.11 10.33", "O 2.53 -3.17 9.68", "O 0.14 -2.70 10.37", "C 2.16 -1.98 12.04", "C 3.49 -1.23 12.26", "C 4.02 -1.48 13.67", "C 5.21 -0.62 14.08", "C 5.82 -1.04 15.41", "C 6.93 -0.11 15.90", "C 7.59 -0.58 17.20", "C 8.65 0.37 17.73", "C 9.31 -0.13 19.02", "C 10.34 0.84 19.59", "C 10.92 0.34 20.92", "C 11.90 1.29 21.54", "F 12.46 0.79 22.68", "F 12.95 1.58 20.69", "F 11.34 2.49 21.87", "H -0.57 -1.99 10.19", "H 2.24 -3.02 12.40", "H 1.35 -1.50 12.62", "H 4.24 -1.55 11.51", "H 3.32 -0.16 12.08", "H 3.20 -1.33 14.40", "H 4.29 -2.55 13.77", "H 4.88 0.44 14.15", "H 5.98 -0.66 13.28", "H 6.22 -2.07 15.32", "H 5.03 -1.09 16.18", "H 7.70 -0.01 15.12", "H 6.51 0.91 16.05", "H 8.04 -1.58 17.03", "H 6.81 -0.73 17.97", "H 8.20 1.37 17.91", "H 9.43 0.53 16.96", "H 9.78 -1.11 18.84", "H 8.52 -0.32 19.78", "H 11.16 0.99 18.86", "H 9.88 1.83 19.75", "H 11.44 -0.63 20.79", "H 10.12 0.17 21.66"]}, "run_times": ["rev-vdW-DF2 relaxation of a molecule in VASP, with the learned potential PET-MAD-S choosing the steps, 4 runs (43 atoms): 434 to 1,027 s each on 32 vCPUs (AMD EPYC).", "single points of a molecule in VASP, in rev-vdW-DF2, optB88-vdW, BEEF-vdW (43 atoms): 532 s on 32 vCPUs (AMD EPYC).", "single points of a molecule in VASP, in r²SCAN+rVV10 (43 atoms): 418 s on 32 vCPUs (AMD EPYC).", "rev-vdW-DF2 relaxation of a molecule in VASP, with the learned potential PET-MAD-S choosing the steps (2 atoms): 160 s on 8 vCPUs (AMD EPYC).", "single points of a molecule in VASP, in rev-vdW-DF2, optB88-vdW, BEEF-vdW (2 atoms): 206 s on 8 vCPUs (AMD EPYC).", "single points of a molecule in VASP, in r²SCAN+rVV10 (2 atoms): 183 s on 8 vCPUs (AMD EPYC).", "search over packings with the learned potential PET-MAD-S and D3, 6 runs (52 to 112 atoms): 280 to 1,720 s each on 32 vCPUs (AMD EPYC, Intel Xeon).", "rev-vdW-DF2 relaxation in VASP, with the learned potential PET-MAD-S choosing the steps, 11 runs (58 to 112 atoms): 1,179 to 11,260 s each on 32 vCPUs (AMD EPYC, Intel Xeon).", "rev-vdW-DF2 relaxation in VASP, with the learned potential PET-MAD-S choosing the steps, 7 runs (16 to 28 atoms): 598 to 4,140 s each on 16 vCPUs (AMD EPYC, Intel Xeon).", "single points in VASP, in rev-vdW-DF2, optB88-vdW, BEEF-vdW, 4 runs (58 to 112 atoms): 2,172 to 7,165 s each on 32 vCPUs (AMD EPYC).", "single points in VASP, in r²SCAN+rVV10, 6 runs (16 to 112 atoms): 2,300 to 14,069 s each on 32 vCPUs (AMD EPYC, Intel Xeon).", "single points in VASP, in rev-vdW-DF2, with spin, 3 runs (58 to 112 atoms): 982 to 1,803 s each on 32 vCPUs (AMD EPYC, Intel Xeon).", "single points in VASP, in rev-vdW-DF2, optB88-vdW, BEEF-vdW, 4 runs (16 to 28 atoms): 2,597 to 6,991 s each on 16 vCPUs (AMD EPYC, Intel Xeon).", "search over packings with the learned potential PET-MAD-S and D3, 12 runs (28 to 62 atoms): 192 to 497 s each on 16 vCPUs (AMD EPYC, Intel Xeon)."]}